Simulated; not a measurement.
{"material": "P6/mmm YSi₂(10-11) on Pbca HfO₂(010)", "family": "metals on semiconductors and insulators", "design": {"substrate": "HfO2 Pbca", "film": "YSi2 P6/mmm", "fit": 1}, "method": "One abrupt interface between two stoichiometric slabs in vacuum, at 0 K, with the film strained to the substrate. Indices are on the axes of each space group's standard setting. Each crystal was relaxed beforehand in r²SCAN+rVV10 in VASP. The learned potential PET-MAD ranked its faces and endings, and with D3 chose the arrangement, and but for magnetic metals and some other magnets set the film's thinning and inner displacements and each slab's far face, which DFT holds as they are. r²SCAN+rVV10 in our DFT code (PAW, 480 eV, dipole correction) relaxed up to 6 Å on each side of the interface, and the same atoms of each slab alone, for up to three pairs of endings. The values are those of the pair with the highest work of separation less the cost of its two cuts, which is the potential's less what the bare slabs gain in DFT. Band edges are those of the unstrained bulk crystals in HSE06, plus any spin–orbit shift from r²SCAN in VASP, lined up by the atoms' potentials in each slab's middle, and followed to the interface along any field there.", "check_against_measurements": {"summary": "The barriers were compared with published measurements on 249 pairs, whatever face was measured and with a pair's two barriers related by its measured gap, and were 0.45 eV off for electrons and 0.53 for holes (root mean square), with the largest misses on wide gaps. Their differences between two substrates under one metal beat predicting none, though for electrons only narrowly without the gaps of over 5 eV, but those between two metals on one substrate didn't: they were 0.44 eV off against 0.38, though 70% of those measured at 0.2 eV or more had the right sign. The works were compared with those of 62 pairs, mostly from liquid drops on ceramics or glass and then raised by 28% (the median by which the solid metals' calculated surface energies exceed their liquids' measured surface tensions), and were 0.76 J/m² too high on average, most of all on nitrides, SiC and diamond, and their differences were worse than predicting none (1.04 against 0.54 J/m²). The dipole is unchecked. Where two metals' barriers were calculated to differ by 0.65 eV or more, the measured difference was typically a third of that, so a ranking of metals is the calculation's, and may not hold in real contacts. The 25 electron barriers that were calculated at 0.6 eV or less, with 1.5 eV or more for holes, were 0.5 eV too low on average. About a fifth of the library was added after this comparison: most of its magnets, ordered alloys and semimetals, every crystal of over 24 atoms, and those with Pr, Nd or a noble gas. Eleven electron barriers with those metals, seven of them Cr's, were then 0.77 eV off, or 0.43 without Cr on BN, which was 2.2 eV too low. Three more were stopped unfinished.", "properties": {"electron barrier": {"bar": "missed, with an error in a change of substrate of 0.63 eV, against a bar of 0.40 and 1.31 for predicting no change", "least_change_taken_as_resolved": "0.65 eV"}, "hole barrier": {"bar": "missed, with an error in a change of substrate of 0.80 eV, against a bar of 0.40 and 1.71 for predicting no change", "least_change_taken_as_resolved": "0.8 eV"}}, "failed": {"a barrier's change between two metals on one substrate": "an error of 0.44 eV, against a bar of 0.40 and 0.38 for predicting no change", "work of separation": "an error in a change of 1.04 J/m², against a bar of 0.45 and 0.54 for predicting no change"}}, "known_limit": "Against measurements of liquid metals on crystals with a gap, this method's works of separation did worse than predicting no change. They are those of ideal, clean faces, and can be many times the measured ones, above all on diamond, SiC and nitrides.", "warnings": ["Nothing tests how far the two crystals would react in time, or whether this interface could be grown. Other faces, endings or oxygen contents can give very different values."], "substrate": {"formula": "HfO2", "space_group": "Pbca", "lattice_lengths_A": [5.037, 9.968, 5.214], "face": "(010)", "cells_in_the_ending": 1, "outer_planes_before_relaxing": "O₂, Hf₂ at 0.9 Å, O₂ at 1.8 Å, O₂ at 2.3 Å", "on_the_relaxed_bare_face": "each element's outermost atom lies at a depth of 0.0 Å for O and 1.0 Å for Hf", "hse06_gap_eV": 6.01, "r2scan_rvv10_gap_without_spin_orbit_coupling_eV": 4.88, "spin_orbit_coupling_included": true, "bare_ionisation_energy_eV": 8.65, "bare_electron_affinity_eV": 2.64}, "film": {"formula": "YSi2", "space_group": "P6/mmm", "lattice_lengths_A": [4.067, 4.067, 3.975], "face": "(10-11)", "cells_in_the_ending": 1, "outer_planes_before_relaxing": "Si, Y at 0.4 Å, Si at 0.9 Å, Si at 2.6 Å", "on_the_relaxed_bare_face": "each element's outermost atom lies at a depth of 0.0 Å for Si and 0.7 Å for Y", "note": "The lattice lengths are the unstrained crystal's, and the bare levels the strained film's.", "bare_work_function_eV": 4.12}, "fit": "5 cells of YSi₂(10-11) on 4 of HfO₂(010), with [10-1-2] along [001], in 105.0 Å² and 267 atoms; the film is strained by −0.9% and −1.8% in the plane and +1.5% along its normal", "values": {"electron_barrier_eV": 1.39, "hole_barrier_eV": 4.62, "work_of_separation_J_per_m2": 1.69, "shortest_distance_across_A": 2.2, "interface_dipole_eV": 0.09}, "standard_errors": {}, "definitions": {"electron_barrier_eV": "The substrate's conduction edge less the Fermi level.", "hole_barrier_eV": "The Fermi level less the substrate's valence edge.", "work_of_separation_J_per_m2": "The energy to part the interface into two relaxed slabs, with the film still strained.", "shortest_distance_across_A": "The shortest distance between an atom of the substrate and one of the film.", "interface_dipole_eV": "How far joining raises the film's levels against the substrate's, from where a common vacuum level puts them."}, "search": ["the learned potential PET-MAD, with D3's dispersion, relaxed 32 placings, and has a work of separation of 1.90 J/m² for this one", "HfO₂ ends, before relaxing and in one cell of its face, in O₂, Hf₂ at 0.9 Å, O₂ at 1.8 Å, O₂ at 2.3 Å", "YSi₂ ends, before relaxing and in one cell of its face, in Si, Y at 0.4 Å, Si at 0.9 Å, Si at 2.6 Å"], "other_endings": [], "bonding": "shortest distance across 2.20 Å (Y–O, the film's atom first); contacts within 1.17 times their covalent radii and 0.7 Å of both atoms' shortest: Y–O 7.6 per nm² at 2.20–2.58 Å, Si–Hf 6.7 per nm² at 2.94–3.21 Å", "structure": {"cell_A": [[0.0, 10.428, 0.0], [-10.074, -5.214, 0.0], [0.0, 0.0, 46.08]], "symbols": "O O Hf Hf O O O O Hf Hf O O O O Hf Hf O O O O Hf Hf O O O O Hf Hf O O O O Hf Hf O O O O Hf Hf O O O O Hf Hf O O O O Hf Hf O O O O Hf Hf O O O O Hf Hf O O O O Hf Hf O O O O Hf Hf O O O O Hf Hf O O O O Hf Hf O O O O Hf Hf O O O O Hf Hf O O O O Hf Hf O O O O Hf Hf O O O O Hf Hf O O O O Hf Hf O O O O Hf Hf O O O O Hf Hf O O O O Hf Hf O O O O Hf Hf O O O O Hf Hf O O O O Hf Hf O O O O Hf Hf O O O O Hf Hf O O O O Hf Hf O O O O Hf Hf O O O O Hf Hf O O Si Y Si Si Y Si Si Y Si Si Y Si Si Y Si Si Y Si Si Y Si Si Y Si Si Y Si Si Y Si Si Y Si Si Y Si Si Y Si Si Y Si Si Y Si Si Y Si Si Y Si Si Y Si Si Y Si Si Y Si Si Y Si Si Y Si Si Y Si Si Y Si Si Y Si", "substrate_atoms": 192, "positions_from_the_learned_potential_A": [[-0.46, 4.41, 6.76], [-2.98, 3.42, 6.76], [-1.35, 2.94, 7.77], [-3.86, 4.88, 7.77], [-2.55, 1.2, 8.57], [-5.07, 1.41, 8.58], [-2.48, 3.92, 9.19], [-10.04, -1.31, 9.19], [-3.77, 2.38, 10.02], [-1.25, 0.23, 10.02], [-4.4, 0.66, 10.97], [-1.88, 1.95, 10.97], [-1.86, 4.57, 11.78], [-4.38, 3.25, 11.78], [-1.23, 2.79, 12.72], [-3.75, 5.03, 12.72], [-0.01, 1.24, 13.64], [-2.53, 1.36, 13.64], [-5.02, 3.97, 14.11], [-2.51, 3.85, 14.11], [-3.81, 2.42, 15.02], [-1.29, 0.18, 15.02], [-3.18, 0.64, 15.95], [-0.66, 1.96, 15.95], [-0.66, 4.57, 16.77], [-3.18, 3.25, 16.77], [-1.29, 2.79, 17.71], [-3.81, 5.03, 17.71], [-2.51, 1.24, 18.62], [-5.02, 1.36, 18.62], [-2.53, 3.97, 19.09], [-0.01, 3.85, 19.09], [-3.75, 2.42, 20.0], [-1.23, 0.18, 20.0], [-4.41, 0.66, 20.99], [-1.88, 1.95, 20.99], [-1.88, 4.57, 21.8], [-4.4, 3.26, 21.79], [-1.23, 2.82, 22.69], [-3.75, 5.01, 22.7], [-10.0, -3.88, 23.6], [-2.5, 1.3, 23.61], [-4.99, 3.96, 24.18], [-2.5, 3.8, 24.17], [-3.77, 2.29, 25.02], [-1.2, 0.27, 24.89], [-2.64, 1.01, 26.12], [-0.24, 1.61, 26.1], [-0.46, 9.62, 6.76], [-2.98, 8.63, 6.76], [-1.35, 8.16, 7.77], [-3.86, -0.34, 7.77], [-2.55, 6.41, 8.57], [-5.07, 6.62, 8.58], [-2.48, 9.13, 9.19], [-10.04, 3.9, 9.19], [-3.77, 7.59, 10.02], [-1.25, 5.45, 10.02], [-4.4, 5.87, 10.97], [-1.88, 7.16, 10.97], [-1.86, -0.64, 11.78], [-4.38, -1.96, 11.78], [-1.23, 8.0, 12.72], [-3.75, -0.18, 12.72], [-0.01, 6.46, 13.64], [-2.53, 6.58, 13.64], [-5.02, -1.24, 14.11], [-2.51, 9.06, 14.11], [-3.81, 7.64, 15.02], [-1.29, 5.4, 15.02], [-3.18, 5.86, 15.95], [-0.66, 7.18, 15.95], [-0.66, 9.78, 16.77], [-3.18, 8.47, 16.77], [-1.29, 8.0, 17.71], [-3.81, -0.18, 17.71], [-2.51, 6.46, 18.62], [-5.02, 6.58, 18.62], [-2.53, -1.24, 19.09], [-0.01, 9.06, 19.09], [-3.75, 7.64, 20.0], [-1.23, 5.4, 20.0], [-4.41, 5.88, 21.0], [-1.89, 7.16, 20.97], [-1.9, -0.66, 21.78], [-4.4, -1.96, 21.8], [-1.23, 8.02, 22.67], [-3.77, -0.21, 22.69], [-10.06, 1.29, 23.6], [-2.49, 6.54, 23.62], [-5.04, -1.22, 24.18], [-2.48, 9.06, 24.17], [-3.8, 7.62, 25.0], [-1.29, 5.43, 24.99], [-2.87, 6.15, 26.06], [-0.28, 6.77, 26.07], [-5.5, -0.81, 6.76], [-8.02, -1.8, 6.76], [-6.38, -2.27, 7.77], [-8.9, -0.34, 7.77], [-7.59, 6.41, 8.57], [-0.03, 1.41, 8.58], [-7.52, -1.29, 9.19], [-5.0, -1.31, 9.19], [-8.8, -2.84, 10.02], [-6.28, 5.45, 10.02], [-9.44, -4.56, 10.97], [-6.92, -3.26, 10.97], [-6.9, -0.64, 11.78], [-9.42, -1.96, 11.78], [-6.27, -2.42, 12.72], [-8.79, -0.18, 12.72], [-5.05, 6.46, 13.64], [-7.57, -3.85, 13.64], [-10.06, -1.24, 14.11], [-7.54, -1.36, 14.11], [-8.84, -2.79, 15.02], [-6.33, 5.4, 15.02], [-8.22, 5.86, 15.95], [-5.7, 7.18, 15.95], [-5.7, -0.64, 16.77], [-8.22, -1.96, 16.77], [-6.33, -2.42, 17.71], [-8.84, -0.18, 17.71], [-7.54, 6.46, 18.62], [-10.06, -3.85, 18.62], [-7.57, -1.24, 19.09], [-5.05, -1.36, 19.09], [-8.79, -2.79, 20.0], [-6.27, 5.4, 20.0], [-9.44, -4.55, 20.98], [-6.94, -3.28, 21.0], [-6.92, -0.67, 21.78], [-9.46, -1.94, 21.77], [-6.27, -2.42, 22.7], [-8.8, -0.21, 22.68], [-5.0, 6.5, 23.66], [-7.49, 6.52, 23.68], [-10.04, -1.23, 24.19], [-7.55, -1.38, 24.11], [-8.77, -2.87, 25.04], [-6.22, 5.43, 25.07], [-7.85, 6.07, 26.11], [-5.29, 6.85, 26.19], [-5.5, 4.41, 6.76], [-8.02, 3.42, 6.76], [-6.38, 2.94, 7.77], [-8.9, 4.88, 7.77], [-7.59, 1.2, 8.57], [-0.03, 6.62, 8.58], [-7.52, 3.92, 9.19], [-5.0, 3.9, 9.19], [-8.8, 2.38, 10.02], [-6.28, 0.23, 10.02], [-9.44, 0.66, 10.97], [-6.92, 1.95, 10.97], [-6.9, 4.57, 11.78], [-9.42, 3.25, 11.78], [-6.27, 2.79, 12.72], [-8.79, 5.03, 12.72], [-5.05, 1.24, 13.64], [-7.57, 1.36, 13.64], [-10.06, 3.97, 14.11], [-7.54, 3.85, 14.11], [-8.84, 2.42, 15.02], [-6.33, 0.18, 15.02], [-8.22, 0.64, 15.95], [-5.7, 1.96, 15.95], [-5.7, 4.57, 16.77], [-8.22, 3.25, 16.77], [-6.33, 2.79, 17.71], [-8.84, 5.03, 17.71], [-7.54, 1.24, 18.62], [-10.06, 1.36, 18.62], [-7.57, 3.97, 19.09], [-5.05, 3.85, 19.09], [-8.79, 2.42, 20.0], [-6.27, 0.18, 20.0], [-9.44, 0.66, 20.97], [-6.93, 1.94, 21.0], [-6.9, 4.55, 21.79], [-9.43, 3.27, 21.77], [-6.25, 2.81, 22.7], [-8.74, 5.03, 22.67], [-5.02, 1.29, 23.65], [-7.55, 1.3, 23.65], [-10.04, 4.0, 24.08], [-7.51, 3.84, 24.18], [-8.87, 2.41, 24.94], [-6.41, 0.23, 25.01], [-7.78, 1.29, 26.21], [-5.18, 1.32, 26.14], [-7.57, 4.69, 39.32], [-5.55, 2.56, 38.57], [-5.55, 5.57, 38.47], [-7.56, 1.69, 36.5], [-7.56, 4.73, 36.09], [-5.55, 2.51, 35.64], [-5.55, 4.07, 33.9], [-7.56, 1.85, 33.45], [-7.56, 4.84, 33.0], [-7.59, 6.4, 31.29], [-5.55, 4.14, 30.8], [-7.57, 1.9, 30.37], [-7.65, 3.46, 28.65], [-9.4, 1.13, 27.99], [-5.64, 4.07, 27.64], [-5.55, -0.53, 39.32], [-3.54, 7.78, 38.57], [-3.53, 0.35, 38.47], [-5.55, 6.91, 36.5], [-5.55, -0.48, 36.09], [-3.53, 7.72, 35.64], [-3.54, -1.14, 33.9], [-5.55, 7.06, 33.45], [-5.55, -0.37, 33.0], [-5.52, 1.22, 31.29], [-3.51, -1.05, 30.83], [-5.56, 7.1, 30.43], [-5.52, -1.76, 28.75], [-7.52, 6.33, 28.25], [-3.59, -1.14, 27.53], [-3.54, 4.69, 39.32], [-1.53, 2.56, 38.57], [-1.52, 5.57, 38.47], [-3.54, 1.69, 36.5], [-3.53, 4.73, 36.09], [-1.52, 2.51, 35.64], [-1.52, 4.07, 33.9], [-3.54, 1.85, 33.45], [-3.54, 4.84, 33.0], [-3.5, 6.37, 31.22], [-1.51, 4.15, 30.78], [-3.53, 1.94, 30.29], [-3.51, 3.41, 28.47], [-5.61, 1.12, 28.25], [-1.4, 4.18, 27.67], [-1.52, -0.53, 39.32], [-9.58, 2.56, 38.57], [-9.58, -4.86, 38.47], [-1.52, 6.91, 36.5], [-1.52, -0.48, 36.09], [-9.58, 2.51, 35.64], [-9.58, 4.07, 33.9], [-1.52, 7.06, 33.45], [-1.52, -0.37, 33.0], [-1.52, 1.2, 31.23], [-9.63, 4.16, 30.8], [-1.52, 7.1, 30.27], [-1.57, 8.68, 28.58], [-3.74, 6.33, 28.04], [-9.64, 4.15, 27.53], [-9.58, -0.53, 39.32], [-7.57, -2.65, 38.57], [-7.56, 0.35, 38.47], [-9.58, -3.52, 36.5], [-9.58, -0.48, 36.09], [-7.56, -2.71, 35.64], [-7.56, -1.14, 33.9], [-9.58, -3.36, 33.45], [-9.58, -0.37, 33.0], [-9.6, 1.18, 31.22], [-7.55, -1.05, 30.84], [-9.57, -3.28, 30.35], [-9.46, -1.75, 28.6], [-1.45, 1.22, 28.02], [-7.41, -1.25, 27.5]], "relaxed_positions_A": [[-0.46, 4.41, 6.76], [-2.98, 3.42, 6.76], [-1.35, 2.94, 7.77], [-3.86, 4.88, 7.77], [-2.55, 1.2, 8.57], [-5.07, 1.41, 8.58], [-2.48, 3.92, 9.19], [-10.04, -1.31, 9.19], [-3.77, 2.38, 10.02], [-1.25, 0.23, 10.02], [-4.4, 0.66, 10.97], [-1.88, 1.95, 10.97], [-1.86, 4.57, 11.78], [-4.38, 3.25, 11.78], [-1.23, 2.79, 12.72], [-3.75, 5.03, 12.72], [-0.01, 1.24, 13.64], [-2.53, 1.36, 13.64], [-5.02, 3.97, 14.11], [-2.51, 3.85, 14.11], [-3.81, 2.42, 15.02], [-1.29, 0.18, 15.02], [-3.18, 0.64, 15.95], [-0.66, 1.96, 15.95], [-0.66, 4.57, 16.77], [-3.18, 3.25, 16.77], [-1.29, 2.79, 17.71], [-3.81, 5.03, 17.71], [-2.51, 1.24, 18.62], [-5.02, 1.36, 18.62], [-2.53, 3.97, 19.09], [-0.01, 3.85, 19.09], [-3.75, 2.42, 20.0], [-1.23, 0.18, 20.0], [-4.38, 0.65, 20.95], [-1.86, 1.96, 20.95], [-1.86, 4.57, 21.77], [-4.39, 3.26, 21.75], [-1.22, 2.81, 22.71], [-3.75, 5.01, 22.71], [-10.0, -3.91, 23.57], [-2.49, 1.31, 23.58], [-5.01, 3.95, 24.14], [-2.52, 3.79, 24.12], [-3.79, 2.28, 25.02], [-1.18, 0.27, 24.93], [-2.67, 1.02, 26.08], [-0.29, 1.71, 26.04], [-0.46, 9.62, 6.76], [-2.98, 8.63, 6.76], [-1.35, 8.16, 7.77], [-3.86, -0.34, 7.77], [-2.55, 6.41, 8.57], [-5.07, 6.62, 8.58], [-2.48, 9.13, 9.19], [-10.04, 3.9, 9.19], [-3.77, 7.59, 10.02], [-1.25, 5.45, 10.02], [-4.4, 5.87, 10.97], [-1.88, 7.16, 10.97], [-1.86, -0.64, 11.78], [-4.38, -1.96, 11.78], [-1.23, 8.0, 12.72], [-3.75, -0.18, 12.72], [-0.01, 6.46, 13.64], [-2.53, 6.58, 13.64], [-5.02, -1.24, 14.11], [-2.51, 9.06, 14.11], [-3.81, 7.64, 15.02], [-1.29, 5.4, 15.02], [-3.18, 5.86, 15.95], [-0.66, 7.18, 15.95], [-0.66, 9.78, 16.77], [-3.18, 8.47, 16.77], [-1.29, 8.0, 17.71], [-3.81, -0.18, 17.71], [-2.51, 6.46, 18.62], [-5.02, 6.58, 18.62], [-2.53, -1.24, 19.09], [-0.01, 9.06, 19.09], [-3.75, 7.64, 20.0], [-1.23, 5.4, 20.0], [-4.37, 5.86, 20.95], [-1.85, 7.18, 20.92], [-1.89, -0.65, 21.74], [-4.38, -1.96, 21.77], [-1.24, 8.02, 22.67], [-3.77, -0.2, 22.71], [-10.06, 1.29, 23.55], [-2.5, 6.55, 23.57], [-5.06, -1.22, 24.13], [-2.5, 9.07, 24.12], [-3.81, 7.63, 24.98], [-1.32, 5.42, 24.98], [-2.96, 6.09, 25.98], [-0.35, 6.79, 26.01], [-5.5, -0.81, 6.76], [-8.02, -1.8, 6.76], [-6.38, -2.27, 7.77], [-8.9, -0.34, 7.77], [-7.59, 6.41, 8.57], [-0.03, 1.41, 8.58], [-7.52, -1.29, 9.19], [-5.0, -1.31, 9.19], [-8.8, -2.84, 10.02], [-6.28, 5.45, 10.02], [-9.44, -4.56, 10.97], [-6.92, -3.26, 10.97], [-6.9, -0.64, 11.78], [-9.42, -1.96, 11.78], [-6.27, -2.42, 12.72], [-8.79, -0.18, 12.72], [-5.05, 6.46, 13.64], [-7.57, -3.85, 13.64], [-10.06, -1.24, 14.11], [-7.54, -1.36, 14.11], [-8.84, -2.79, 15.02], [-6.33, 5.4, 15.02], [-8.22, 5.86, 15.95], [-5.7, 7.18, 15.95], [-5.7, -0.64, 16.77], [-8.22, -1.96, 16.77], [-6.33, -2.42, 17.71], [-8.84, -0.18, 17.71], [-7.54, 6.46, 18.62], [-10.06, -3.85, 18.62], [-7.57, -1.24, 19.09], [-5.05, -1.36, 19.09], [-8.79, -2.79, 20.0], [-6.27, 5.4, 20.0], [-9.41, -4.57, 20.94], [-6.91, -3.26, 20.95], [-6.91, -0.66, 21.74], [-9.44, -1.95, 21.74], [-6.27, -2.41, 22.7], [-8.81, -0.21, 22.68], [-5.01, 6.49, 23.6], [-7.5, 6.54, 23.64], [-10.05, -1.22, 24.13], [-7.57, -1.38, 24.05], [-8.74, -2.86, 25.07], [-6.22, 5.44, 25.06], [-7.89, 6.02, 26.05], [-5.36, 6.91, 26.1], [-5.5, 4.41, 6.76], [-8.02, 3.42, 6.76], [-6.38, 2.94, 7.77], [-8.9, 4.88, 7.77], [-7.59, 1.2, 8.57], [-0.03, 6.62, 8.58], [-7.52, 3.92, 9.19], [-5.0, 3.9, 9.19], [-8.8, 2.38, 10.02], [-6.28, 0.23, 10.02], [-9.44, 0.66, 10.97], [-6.92, 1.95, 10.97], [-6.9, 4.57, 11.78], [-9.42, 3.25, 11.78], [-6.27, 2.79, 12.72], [-8.79, 5.03, 12.72], [-5.05, 1.24, 13.64], [-7.57, 1.36, 13.64], [-10.06, 3.97, 14.11], [-7.54, 3.85, 14.11], [-8.84, 2.42, 15.02], [-6.33, 0.18, 15.02], [-8.22, 0.64, 15.95], [-5.7, 1.96, 15.95], [-5.7, 4.57, 16.77], [-8.22, 3.25, 16.77], [-6.33, 2.79, 17.71], [-8.84, 5.03, 17.71], [-7.54, 1.24, 18.62], [-10.06, 1.36, 18.62], [-7.57, 3.97, 19.09], [-5.05, 3.85, 19.09], [-8.79, 2.42, 20.0], [-6.27, 0.18, 20.0], [-9.42, 0.64, 20.93], [-6.9, 1.96, 20.96], [-6.88, 4.56, 21.76], [-9.41, 3.27, 21.74], [-6.26, 2.8, 22.71], [-8.73, 5.03, 22.68], [-5.02, 1.29, 23.61], [-7.56, 1.31, 23.61], [-10.06, 4.0, 24.02], [-7.53, 3.83, 24.12], [-8.9, 2.42, 24.93], [-6.45, 0.22, 25.03], [-7.86, 1.26, 26.16], [-5.23, 1.35, 26.09], [-7.56, 4.7, 39.3], [-5.55, 2.57, 38.56], [-5.54, 5.58, 38.45], [-7.56, 1.7, 36.49], [-7.56, 4.74, 36.07], [-5.54, 2.52, 35.63], [-5.55, 4.08, 33.88], [-7.56, 1.86, 33.43], [-7.56, 4.85, 32.98], [-7.64, 6.38, 31.25], [-5.57, 4.11, 30.82], [-7.53, 1.89, 30.31], [-7.68, 3.44, 28.59], [-9.47, 1.17, 27.97], [-5.65, 4.06, 27.61], [-5.55, -0.52, 39.3], [-3.54, 7.79, 38.56], [-3.53, 0.36, 38.45], [-5.55, 6.91, 36.49], [-5.54, -0.47, 36.07], [-3.53, 7.73, 35.63], [-3.53, -1.13, 33.88], [-5.55, 7.07, 33.43], [-5.55, -0.36, 32.98], [-5.51, 1.18, 31.27], [-3.53, -1.07, 30.83], [-5.6, 7.04, 30.38], [-5.56, -1.79, 28.7], [-7.58, 6.32, 28.24], [-3.6, -1.21, 27.51], [-3.53, 4.7, 39.3], [-1.52, 2.57, 38.56], [-1.51, 5.58, 38.45], [-3.53, 1.7, 36.49], [-3.53, 4.74, 36.07], [-1.51, 2.52, 35.63], [-1.52, 4.08, 33.88], [-3.53, 1.86, 33.43], [-3.53, 4.85, 32.98], [-3.53, 6.37, 31.18], [-1.5, 4.14, 30.79], [-3.53, 1.93, 30.25], [-3.52, 3.4, 28.39], [-5.57, 1.12, 28.24], [-1.4, 4.17, 27.63], [-1.52, -0.52, 39.3], [-9.58, 2.57, 38.56], [-9.57, -4.85, 38.45], [-1.52, 6.91, 36.49], [-1.51, -0.47, 36.07], [-9.57, 2.52, 35.63], [-9.58, 4.08, 33.88], [-1.52, 7.07, 33.43], [-1.52, -0.36, 32.98], [-1.54, 1.15, 31.19], [-9.64, 4.14, 30.8], [-1.52, 7.06, 30.26], [-1.56, 8.62, 28.53], [-3.74, 6.33, 28.02], [-9.72, 4.15, 27.41], [-9.58, -0.52, 39.3], [-7.57, -2.64, 38.56], [-7.56, 0.36, 38.45], [-9.58, -3.51, 36.49], [-9.57, -0.47, 36.07], [-7.56, -2.7, 35.63], [-7.56, -1.13, 33.88], [-9.58, -3.35, 33.43], [-9.58, -0.36, 32.98], [-9.57, 1.15, 31.18], [-7.54, -1.07, 30.83], [-9.61, -3.29, 30.29], [-9.45, -1.74, 28.57], [-1.49, 1.21, 28.02], [-7.42, -1.3, 27.37]], "largest_force_eV_per_A": 0.035}, "run_times": ["structure search with the learned potential PET-MAD and D3 (267 atoms): 560 s on 16 vCPUs (AMD EPYC).", "r²SCAN+rVV10 potentials and edges of a bulk crystal in our DFT code (24 atoms): 12 s on 16 vCPUs (Intel Xeon).", "HSE06 band edges of a bulk crystal in our DFT code (24 atoms): 25 s on 60 vCPUs (AMD EPYC).", "r²SCAN+rVV10 relaxation of a slab in our DFT code, 3 runs (75 to 267 atoms): 102 to 2,940 s each on 16 vCPUs (Intel Xeon).", "r²SCAN+rVV10 single point of a slab in our DFT code (267 atoms): 793 s on 60 vCPUs (Intel Xeon).", "r²SCAN+rVV10 single point of a slab in our DFT code, 2 runs (75 to 192 atoms): 70 to 978 s each on 16 vCPUs (Intel Xeon)."]}